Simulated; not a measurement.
{"formula": "Y(SeO3)2", "space_group": "P2_1/c", "property": "effective masses", "method": {"name": "r²SCAN without spin–orbit coupling or phonons, as the bare bands' conductivity masses, averaged over each edge's carriers at 300 K", "program": "The DFT code and BoltzTraP2 26.3.1"}, "notes": ["A carrier's mass is the harmonic mean over directions.", "The distance to the next band is the least at one k-point, among the states within 0.1 eV of the edge.", "The moments are held in their order, which a real crystal may have lost at 300 K. Another order, even of nearly the same energy, can halve or double a heavy mass.", "Coordinates of k are in the reciprocal axes of the conventional cell.", "The remaining notes are on the crystal's structure and ground state.", "r²SCAN can choose the wrong magnetic order, or give one to a crystal that really has none."], "caution": "Some of these results are doubtful; see the notes after them.", "values": {"electron_mass_mₑ": 9.6, "electron_masses_by_direction_mₑ": {"along b": 5.2, "at 11° from the normal to the ab plane": 11, "at 11° from a": 37}, "electron_density_of_states_mass_mₑ": 9.0, "effective_density_of_conduction_states_at_300_K_per_cm3": 6.7e+20, "conduction_bottom_at": "zone-boundary point k = (0, 0, 0.5)", "distance_to_the_next_conduction_band_of_its_spin_eV": 0.0, "hole_mass_mₑ": 4.3, "hole_masses_by_direction_mₑ": {"at 10° from the normal to the ab plane": 3.4, "along b": 3.5, "at 10° from a": 9.3}, "hole_density_of_states_mass_mₑ": 5.9, "effective_density_of_valence_states_at_300_K_per_cm3": 3.6e+20, "valence_top_at": "near k = (0.33, 0, −0.17)", "distance_to_the_next_valence_band_of_its_spin_eV": 0.0}, "structure": {"cell": {"a": 6.953, "b": 10.788, "c": 8.789, "beta": 127.39}, "sites": [["Y", "4e", 0.2455, 0.0894, 0.4918], ["Se", "4e", 0.1807, 0.7101, 0.9183], ["Se", "4e", 0.2781, 0.0896, 0.0873], ["O", "4e", 0.0004, 0.0969, 0.5902], ["O", "4e", 0.0266, 0.7579, 0.1821], ["O", "4e", 0.1217, 0.0835, 0.1748], ["O", "4e", 0.3939, 0.6047, 0.9649], ["O", "4e", 0.4262, 0.2243, 0.1581], ["O", "4e", 0.4921, 0.519, 0.6904]], "relaxed_in": "r²SCAN", "starting_structure": "a guess, made by putting other elements into another crystal's structure, and relaxing or resizing it with learned potentials"}, "ground_state": {"method": "r²SCAN", "program": "dft", "energy_above_hull_meV_per_atom": 86, "magnetic_order": "antiferromagnetic"}, "notes_on_the_results": {"notes": ["The gap of these bands, 0.59 eV, is well under HSE06's, 1.40, so their edges may be other states than the real ones, or have other shapes.", "The remaining notes are on the crystal's structure and ground state.", "Where a spin is spread over several atoms, as here, the gap in r²SCAN was typically about half of HSE06's in our tests."], "on_the_method": {"known_error": "We have no test on magnets or on bands as narrow as its electrons' and holes', whose masses depend strongly on the functional, and whose real carriers often hop as small polarons."}}, "run_times": {"this_property": ["r²SCAN single point with band energies, 6 runs (36 atoms, 90 k-points, spin-polarised): from 46 s (bands at 1 k-point) to 6.5 min (bands at 320 k-points) on 16 vCPUs (AMD EPYC), summing to 25 min.", "BoltzTraP2, band interpolation and Boltzmann transport (36 atoms, 16 bands, 517 irreducible k-points): 5 s on 4 vCPUs (Intel Xeon).", "Together these used 6.7 vCPU-hours."]}}